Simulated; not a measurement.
{"material": "I4₁/amd LuVO₄(100) on R-3m NiBr₂(0001)", "family": "junctions of semiconductors and insulators", "design": {"substrate": "NiBr2", "film": "LuVO4", "fit": 1}, "method": "One abrupt interface between two stoichiometric slabs in vacuum, at 0 K, with the film strained to the substrate. Indices are on the axes of each space group's standard setting. Each crystal was relaxed beforehand in r²SCAN+rVV10 in VASP. The learned potential PET-MAD ranked its faces and endings, and with D3 chose the arrangement, and but for magnetic metals and some other magnets set the film's thinning and inner displacements and each slab's far face, which DFT holds as they are. r²SCAN+rVV10 in our DFT code (PAW, 480 eV, dipole correction) relaxed up to 6 Å on each side of the interface, and the same atoms of each slab alone, for up to three pairs of endings. The values are those of the pair with the highest work of separation less the cost of its two cuts, which is the potential's less what the bare slabs gain in DFT. Band edges are those of the unstrained bulk crystals in HSE06, plus any spin–orbit shift from r²SCAN in VASP, lined up by the atoms' potentials in each slab's middle, and followed to the interface along any field there.", "check_against_measurements": {"summary": "The valence offsets were compared with published measurements on 103 pairs, whatever face was measured, and the conduction offsets on 40, many of them derived from measured gaps. They were 0.91 and 0.93 eV off (root mean square). Half of the valence offsets were within 0.38 eV, but 19 missed by over 1 eV, and the worst by 3.9 eV. Sorted afterwards, those with a face that is said to be made neutral by a partly filled plane, or with a warning of a field, did no better than predicting no change, and those with a gap of over 6 eV were about 1.2 eV off. The work and the dipole are unchecked. About a fifth of the library was added after this comparison: most of its magnets, ordered alloys and semimetals, every crystal of over 24 atoms, and those with Pr, Nd or a noble gas.", "properties": {"valence offset": {"bar": "missed, with a mean error in a change of 0.92 eV, against a bar of 0.35 and 1.76 for predicting no change", "least_change_taken_as_resolved": "0.95 eV"}, "conduction offset": {"bar": "missed, with a mean error in a change of 0.70 eV, against a bar of 0.35 and 1.42 for predicting no change", "least_change_taken_as_resolved": "0.95 eV"}}}, "known_limit": "Where our DFT code holds a lanthanide's 4f shell in the core, it uses pslibrary's PAW files with an added f projector. That projector was set by agreement with VASP, so a repeat in VASP isn't wholly independent. Our DFT code often warns that a k-mesh, which is shifted off Γ, lacks the crystal's symmetry. For 107 bulk crystals with that warning, the HSE06 gaps were within 0.1 eV of VASP's. Its effect on the slabs is untested.", "warnings": ["HSE06 can miss a magnet's gap by over 1 eV. It makes those of iron(III)'s and chromium(III)'s oxides too wide, and those of manganese(II)'s compounds too narrow.", "The 4f electrons of Lu are held in the core, as for a trivalent atom, by pslibrary's PAW files with an added f projector that was set by agreement with VASP.", "Nothing tests how far the two crystals would react in time, or whether this interface could be grown. Other faces, endings or oxygen contents can give very different values."], "substrate": {"formula": "NiBr2", "space_group": "R-3m", "lattice_lengths_A": [3.643, 3.643, 18.213], "face": "(0001)", "cells_in_the_ending": 1, "outer_planes_before_relaxing": "Br, Ni at 1.4 Å, Br at 2.8 Å", "on_the_relaxed_bare_face": "each element's outermost atom lies at a depth of 0.0 Å for Br and 1.4 Å for Ni", "hse06_gap_eV": 3.28, "r2scan_rvv10_gap_without_spin_orbit_coupling_eV": 1.82, "spin_orbit_coupling_included": true, "bare_ionisation_energy_eV": 7.15, "bare_electron_affinity_eV": 3.87}, "film": {"formula": "LuVO4", "space_group": "I4_1/amd", "lattice_lengths_A": [6.945, 6.945, 6.195], "face": "(100)", "cells_in_the_ending": 1, "outer_planes_before_relaxing": "O₂, Lu₂V₂O₄ at 1.3 Å, O₂ at 2.6 Å", "on_the_relaxed_bare_face": "each element's outermost atom lies at a depth of 0.0 Å for O, 1.2 Å for V and 1.3 Å for Lu", "note": "The lattice lengths are the unstrained crystal's, and the bare levels the strained film's.", "hse06_gap_eV": 4.42, "r2scan_rvv10_gap_without_spin_orbit_coupling_eV": 3.26, "spin_orbit_coupling_included": true, "bare_ionisation_energy_eV": 8.64, "bare_electron_affinity_eV": 4.22}, "fit": "1 cell of LuVO₄(100) on 4 of NiBr₂(0001), with [001] along [1-100], in 46.0 Å² and 108 atoms; the film is strained by +4.9% and +1.8% in the plane and −1.4% along its normal", "values": {"valence_offset_eV": -1.31, "conduction_offset_eV": -0.17, "work_of_separation_J_per_m2": 0.29, "shortest_distance_across_A": 3.14, "interface_dipole_eV": 0.18, "alignment": "staggered (type II), with the lower conduction edge in LuVO₄ and the higher valence edge in NiBr₂"}, "standard_errors": {}, "definitions": {"valence_offset_eV": "The film's valence edge less the substrate's.", "conduction_offset_eV": "The film's conduction edge less the substrate's.", "work_of_separation_J_per_m2": "The energy to part the interface into two relaxed slabs, with the film still strained.", "shortest_distance_across_A": "The shortest distance between an atom of the substrate and one of the film.", "interface_dipole_eV": "How far joining raises the film's levels against the substrate's, from where a common vacuum level puts them."}, "search": ["the learned potential PET-MAD, with D3's dispersion, relaxed 32 placings, and has a work of separation of 0.26 J/m² for this one", "NiBr₂ ends, before relaxing and in one cell of its face, in Br, Ni at 1.4 Å, Br at 2.8 Å", "LuVO₄ ends, before relaxing and in one cell of its face, in O₂, Lu₂V₂O₄ at 1.3 Å, O₂ at 2.6 Å", "the potential has no spin, and was given Mg in place of Ni", "in the search, magnetic NiBr₂ kept its bulk's structure throughout"], "other_endings": [], "bonding": "shortest distance across 3.14 Å (O–Br, the film's atom first); contacts within 1.17 times their covalent radii and 0.7 Å of both atoms' shortest: none", "magnetism": ["bulk NiBr₂ is antiferromagnetic, with 1.5 µB on Ni, which came lowest from 4 collinear starts in VASP's r²SCAN before it was relaxed, by 5 meV for each magnetic atom; longer and non-collinear orders weren't tried, and the real crystal's may differ", "in our DFT code's spheres, which differ from VASP's, its magnetic atoms nearest the interface have 1.5 µB on Ni, against 1.5 µB on Ni at the bare face; inside the slab they have 1.5 µB on Ni", "NiBr₂'s cells are counted as magnetic ones, and its slab's moments needn't cancel", "NiBr₂'s spin–orbit shifts are for one arbitrary direction of its spins", "with spins started as in the bulk, the joined cell has 8.0 µB, and its parts 8.0"], "moments_of_the_structures_atoms_bohr_magnetons": [0.17, 1.54, 0.17, -0.17, -1.53, -0.17, 0.17, 1.54, 0.17, 0.17, 1.54, 0.17, -0.17, -1.53, -0.17, 0.18, 1.53, 0.18, 0.17, 1.54, 0.17, -0.17, -1.53, -0.17, 0.17, 1.54, 0.17, 0.17, 1.54, 0.17, -0.17, -1.53, -0.17, 0.18, 1.53, 0.18, 0.0, 0.0, 0.0, 0.0, -0.0, -0.0, -0.0, -0.0, -0.0, -0.0, 0.0, 0.0, 0.0, 0.0, 0.0, 0.0, -0.0, -0.0, 0.0, 0.0, 0.0, 0.0, 0.0, 0.0, 0.0, 0.0, 0.0, 0.0, -0.0, -0.0, 0.0, 0.0, 0.0, 0.0, 0.0, 0.0, 0.0, 0.0, 0.0, 0.0, -0.0, -0.0, 0.0, 0.0, 0.0, 0.0, 0.0, 0.0, 0.0, 0.0, 0.0, 0.0, 0.0, 0.0, 0.0, 0.0, 0.0, 0.0, 0.0, 0.0, 0.0, 0.0, 0.0, 0.0, 0.0, 0.0, 0.0, 0.0, 0.0, 0.0, 0.0, 0.0], "structure": {"cell_A": [[0.0, 6.31, 0.0], [-7.286, 0.0, 0.0], [0.0, 0.0, 50.4]], "symbols": "Br Ni Br Br Ni Br Br Ni Br Br Ni Br Br Ni Br Br Ni Br Br Ni Br Br Ni Br Br Ni Br Br Ni Br Br Ni Br Br Ni Br O O Lu Lu V V O O O O O O O O Lu Lu V V O O O O O O O O Lu Lu V V O O O O O O O O Lu Lu V V O O O O O O O O Lu Lu V V O O O O O O O O Lu Lu V V O O O O O O", "substrate_atoms": 36, "positions_from_the_learned_potential_A": [[-3.64, 0.0, 6.63], [-1.82, 1.05, 8.05], [-3.64, 2.1, 9.47], [-1.82, 1.05, 12.7], [-3.64, 2.1, 14.12], [-3.64, 0.0, 15.54], [-3.64, 2.1, 18.77], [-3.64, 0.0, 20.19], [-1.82, 1.05, 21.61], [-5.46, 3.15, 6.63], [-3.64, 4.21, 8.05], [-5.46, 5.26, 9.47], [-3.64, 4.21, 12.7], [-5.46, 5.26, 14.12], [-5.46, 3.15, 15.54], [-5.46, 5.26, 18.77], [-5.46, 3.15, 20.19], [-3.64, 4.21, 21.61], [-7.29, 0.0, 6.63], [-5.46, 1.05, 8.05], [-7.29, 2.1, 9.47], [-5.46, 1.05, 12.7], [-7.29, 2.1, 14.12], [-7.29, 0.0, 15.54], [-7.29, 2.1, 18.77], [0.0, 0.0, 20.19], [-5.46, 1.05, 21.61], [-1.82, 3.15, 6.63], [-7.29, 4.21, 8.05], [-1.82, 5.26, 9.47], [-7.29, 4.21, 12.7], [-1.82, 5.26, 14.12], [-1.82, 3.15, 15.54], [-1.82, 5.26, 18.77], [-1.82, 3.15, 20.19], [-0.0, 4.21, 21.61], [-1.84, 1.39, 43.77], [-5.48, 2.14, 43.77], [-5.48, 4.04, 42.46], [-1.83, 5.79, 42.46], [-1.83, 2.58, 42.6], [-5.47, 0.95, 42.6], [-3.16, 3.7, 42.65], [-4.15, 6.14, 42.65], [-0.51, 3.7, 42.65], [-6.8, 6.14, 42.64], [-5.47, 2.06, 41.24], [-1.84, 1.47, 41.24], [-5.48, 4.59, 40.36], [-1.83, 5.25, 40.37], [-1.83, 0.96, 39.11], [-5.47, 2.57, 39.11], [-5.49, 5.74, 39.08], [-1.82, 4.11, 39.08], [-6.81, 0.5, 39.09], [-0.5, 3.03, 39.09], [-4.14, 0.48, 39.08], [-3.17, 3.06, 39.08], [-1.78, 5.23, 37.78], [-5.52, 4.62, 37.78], [-1.89, 1.47, 36.96], [-5.41, 2.07, 36.96], [-5.48, 4.09, 35.65], [-1.83, 5.74, 35.65], [-1.82, 2.59, 35.65], [-5.49, 0.94, 35.65], [-3.13, 3.65, 35.65], [-4.17, 6.19, 35.65], [-0.46, 3.66, 35.66], [-6.85, 6.19, 35.66], [-5.43, 2.07, 34.35], [-1.88, 1.46, 34.35], [-5.54, 4.62, 33.53], [-1.77, 5.22, 33.53], [-1.84, 0.94, 32.23], [-5.47, 2.59, 32.23], [-5.46, 5.74, 32.23], [-1.85, 4.1, 32.23], [-6.78, 0.5, 32.23], [-0.53, 3.04, 32.23], [-4.11, 0.5, 32.23], [-3.21, 3.04, 32.23], [-1.78, 5.23, 30.93], [-5.52, 4.62, 30.93], [-1.89, 1.47, 30.11], [-5.41, 2.07, 30.11], [-5.48, 4.11, 28.79], [-1.83, 5.73, 28.78], [-1.84, 2.58, 28.8], [-5.46, 0.95, 28.81], [-3.17, 3.66, 28.79], [-4.14, 6.18, 28.79], [-0.5, 3.64, 28.81], [-6.81, 6.21, 28.81], [-5.47, 2.09, 27.52], [-1.83, 1.43, 27.51], [-5.48, 4.62, 26.66], [-1.82, 5.22, 26.65], [-1.82, 0.89, 25.41], [-5.47, 2.63, 25.42], [-5.47, 5.73, 25.31], [-1.82, 4.1, 25.3], [-6.8, 0.54, 25.25], [-0.5, 2.99, 25.24], [-4.14, 0.54, 25.26], [-3.16, 2.99, 25.25], [-1.83, 5.28, 24.12], [-5.47, 4.55, 24.13]], "relaxed_positions_A": [[-3.64, 0.0, 6.63], [-1.82, 1.05, 8.05], [-3.64, 2.1, 9.47], [-1.82, 1.05, 12.7], [-3.64, 2.1, 14.12], [-3.64, 0.0, 15.54], [-3.65, 2.1, 18.8], [-3.64, 0.0, 20.22], [-1.82, 1.08, 21.66], [-5.46, 3.15, 6.63], [-3.64, 4.21, 8.05], [-5.46, 5.26, 9.47], [-3.64, 4.21, 12.7], [-5.46, 5.26, 14.12], [-5.46, 3.15, 15.54], [-5.46, 5.27, 18.8], [-5.46, 3.16, 20.21], [-3.64, 4.2, 21.6], [-7.29, 0.0, 6.63], [-5.46, 1.05, 8.05], [-7.29, 2.1, 9.47], [-5.46, 1.05, 12.7], [-7.29, 2.1, 14.12], [-7.29, 0.0, 15.54], [-7.28, 2.1, 18.8], [-0.0, 0.0, 20.22], [-5.46, 1.06, 21.67], [-1.82, 3.15, 6.63], [-7.29, 4.21, 8.05], [-1.82, 5.26, 9.47], [-7.29, 4.21, 12.7], [-1.82, 5.26, 14.12], [-1.82, 3.15, 15.54], [-1.82, 5.28, 18.79], [-1.82, 3.17, 20.2], [-0.01, 4.2, 21.6], [-1.84, 1.38, 43.73], [-5.48, 2.14, 43.73], [-5.48, 4.04, 42.42], [-1.83, 5.78, 42.42], [-1.83, 2.57, 42.57], [-5.47, 0.95, 42.56], [-3.16, 3.69, 42.61], [-4.15, 6.13, 42.61], [-0.5, 3.69, 42.61], [-6.8, 6.14, 42.6], [-5.47, 2.06, 41.2], [-1.84, 1.46, 41.2], [-5.48, 4.58, 40.33], [-1.83, 5.25, 40.33], [-1.83, 0.96, 39.07], [-5.47, 2.57, 39.07], [-5.48, 5.73, 39.04], [-1.82, 4.1, 39.04], [-6.81, 0.5, 39.05], [-0.5, 3.02, 39.05], [-4.14, 0.48, 39.04], [-3.17, 3.05, 39.04], [-1.78, 5.23, 37.74], [-5.52, 4.61, 37.74], [-1.89, 1.46, 36.92], [-5.41, 2.07, 36.92], [-5.48, 4.09, 35.62], [-1.83, 5.74, 35.62], [-1.81, 2.58, 35.61], [-5.49, 0.94, 35.62], [-3.13, 3.65, 35.61], [-4.17, 6.19, 35.61], [-0.46, 3.65, 35.62], [-6.85, 6.19, 35.62], [-5.42, 2.07, 34.32], [-1.88, 1.46, 34.31], [-5.53, 4.62, 33.49], [-1.77, 5.22, 33.49], [-1.84, 0.93, 32.19], [-5.47, 2.59, 32.19], [-5.46, 5.74, 32.19], [-1.85, 4.1, 32.19], [-6.78, 0.49, 32.19], [-0.53, 3.04, 32.19], [-4.11, 0.5, 32.19], [-3.2, 3.03, 32.2], [-1.78, 5.23, 30.89], [-5.52, 4.61, 30.89], [-1.89, 1.46, 30.07], [-5.41, 2.07, 30.07], [-5.47, 4.09, 28.76], [-1.83, 5.75, 28.76], [-1.84, 2.59, 28.77], [-5.46, 0.93, 28.78], [-3.16, 3.67, 28.76], [-4.14, 6.17, 28.77], [-0.49, 3.64, 28.79], [-6.81, 6.2, 28.79], [-5.47, 2.1, 27.49], [-1.83, 1.42, 27.49], [-5.48, 4.61, 26.65], [-1.82, 5.22, 26.65], [-1.83, 0.87, 25.41], [-5.47, 2.64, 25.42], [-5.47, 5.73, 25.3], [-1.83, 4.1, 25.3], [-6.8, 0.54, 25.25], [-0.5, 2.97, 25.25], [-4.14, 0.54, 25.26], [-3.16, 2.98, 25.25], [-1.83, 5.28, 24.13], [-5.47, 4.53, 24.14]], "largest_force_eV_per_A": 0.044}, "notes_on_the_results": {"warnings": ["In the slab of LuVO₄, the elements' potentials have shifted from the bulk's by amounts that differ by 0.54 eV, and their mean places its edges."]}, "run_times": ["structure search with the learned potential PET-MAD and D3 (108 atoms): 278 s on 16 vCPUs (AMD EPYC).", "r²SCAN+rVV10 potentials and edges of a bulk crystal in our DFT code (6 atoms): 11 s on 16 vCPUs (Intel Xeon).", "HSE06 band edges of a bulk crystal in our DFT code (6 atoms): 20 s on 16 vCPUs (Intel Xeon).", "r²SCAN+rVV10 potentials and edges of a bulk crystal in our DFT code (12 atoms): 6 s on 16 vCPUs (AMD EPYC).", "HSE06 band edges of a bulk crystal in our DFT code (12 atoms): 53 s on 16 vCPUs (AMD EPYC).", "r²SCAN+rVV10 relaxation of a slab in our DFT code, 2 runs (72 to 108 atoms): 229 to 1,239 s each on 16 vCPUs (AMD EPYC).", "r²SCAN+rVV10 single point of a slab in our DFT code, 2 runs (72 to 108 atoms): 91 to 1,220 s each on 16 vCPUs (AMD EPYC).", "r²SCAN+rVV10 relaxation of a slab in our DFT code (36 atoms): 14 s on 16 vCPUs (AMD EPYC).", "r²SCAN+rVV10 single point of a slab in our DFT code (36 atoms): 26 s on 16 vCPUs (Intel Xeon)."]}